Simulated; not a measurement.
{"formula": "Sr2Sc3Bi4", "space_group": "P2_1/c", "property": "orbital make-up of the electronic states", "method": {"name": "r²SCAN+rVV10, with Löwdin's projections of the states", "program": "our DFT code", "known_error": "In our tests on 61 crystals, our DFT code and VASP agreed within 0.05 eV on a centre and 1 point on a share nine times in ten, but another choice of orbitals often changes a share by 10 to 60% of itself, and typically moves a centre by 0.1 eV, or by 0.3 for an early metal's d and 0.7 for a metal's p."}, "notes": ["Our DFT code projects the states on free atoms' orbitals, made orthogonal by Löwdin's method, and our own script averages over energy, so counts and shares are approximate.", "A shell's centre is the mean energy of the middle 80% of its filled states, over all its element's atoms, and its marks are the means around their 10% and 90% points. Its count includes its share of the bonds, so a formally empty shell has one too.", "Energies are from the Fermi level, and states are counted down to −17 eV. A shell may have gaps between its marks, so its centre is a mean and needn't be a level. Weight in a distant band can pull a mark far out, and the centre too.", "Densities of states are of both spins, and are converged to about 5%, except beside narrow peaks and in dips. Those at the Fermi level are averaged over about 0.1 eV, so beside a steep edge they take in its tail.", "The rest of the states lies in shells that aren't named, such as most elements' outer s, or in no orbital, as between the atoms. Most metals' empty p shells aren't projected on, so their neighbours' counts and shares take in part of that weight.", "The empty d shell of Sr is projected on for the shares, and not for the counts.", "The d shells of Sr and Sc are wide enough to take in part of the neighbours' states, so their weight in the filled states and at the Fermi level can be too high.", "These states are calculated without spin–orbit coupling, which would split Bi 6p."], "caution": "The crystal's structure or ground state is in some doubt; see the notes after the results.", "structure": {"cell": {"a": 8.29, "b": 8.241, "c": 8.309, "beta": 113.39}, "sites": [["Sr", "4e", 0.3147, 0.1769, 0.453], ["Sc", "2a", 0, 0, 0], ["Sc", "4e", 0.2455, 0.6435, 0.2514], ["Bi", "4e", 0.0079, 0.6522, 0.8555], ["Bi", "4e", 0.3997, 0.5551, 0.6567]], "relaxed_in": "r²SCAN+rVV10", "starting_structure": "a guess, made by putting other elements into another crystal's structure, and relaxing or resizing it with learned potentials"}, "values": {"filled_shells": {"Sc 3d": {"electrons_per_atom": 1.8, "centre_eV": -2.07, "lower_mark_eV": -5.8, "upper_mark_eV": -0.3}, "Bi 6s": {"electrons_per_atom": 1.7, "centre_eV": -11.3, "lower_mark_eV": -11.9, "upper_mark_eV": -9.9}, "Bi 6p": {"electrons_per_atom": 4.3, "centre_eV": -2.83, "lower_mark_eV": -4.4, "upper_mark_eV": -1.4}}, "states_at_the_fermi_level_per_eV_per_atom": 0.45, "mean_states_per_eV_per_atom_in_ranges_from_the_fermi_level": {"−1.5 to 0 eV": 0.32, "−0.3 to 0 eV": 0.37, "0 to 0.3 eV": 0.85, "0 to 1.5 eV": 1.07}, "shares_at_the_fermi_level_percent": {"Sc 3d": 74, "Sr 4d": 14, "Bi 6p": 5, "Bi 6s": 1, "the rest": 6}, "states_at_the_fermi_level_per_eV_per_atom_of_its_element": {"Sr 4d": 0.29, "Sc 3d": 1.0, "Bi 6s": 0.005, "Bi 6p": 0.05}}, "ground_state": {"method": "r²SCAN+rVV10", "program": "our DFT code", "energy_above_hull_meV_per_atom": 0, "magnetic_order": "ferromagnetic"}, "notes_on_the_results": {"notes": ["Within 1.5 eV of the Fermi level the density of states, per eV and atom and averaged over about 0.1 eV, is highest (1.51) at the upper end of that range. Within 1.5 eV of the Fermi level it is lowest (0.037) at −0.45 eV.", "The remaining notes are on the crystal's structure and ground state.", "DFT often gives a metal weak moments that the real one lacks, so this one's may not be real."]}, "run_times": {"this_property": ["Our DFT code, r²SCAN+rVV10 single point with density of states, 2 runs (18 atoms, 5×5×5 k-mesh, 648-point k-mesh for the density of states, spin-polarised): 7.8 to 8.4 min each on 16 vCPUs (Intel Xeon).", "Of these, the runs added for the analysis of the shells (methods run: r²SCAN+rVV10) used 2.1 vCPU-hours.", "Of these, the runs added for the analysis of the Fermi level (methods run: r²SCAN+rVV10) used 2.2 vCPU-hours.", "A calculation may also rest on runs that weren't added for it."]}}